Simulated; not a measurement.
{"formula": "NbWMn4", "space_group": "P-3m1", "property": "magnetocrystalline anisotropy and orbital moments", "method": {"name": "r²SCAN with spin–orbit coupling, in the projected form, by second variation, summed by tetrahedra, without the spins' canting", "program": "dft", "known_error": "On 20 ferromagnetic metals in our tests, given their measured structures and orders, it had the measured easy direction for 16 and the anisotropy constant within a factor of two for 10, but another order can reverse its sign. r²SCAN has no unique form for spins that can tilt. On 60 random magnets with small cells, in the DFT code but with smearing, older PAW data and coarser k-meshes, the spin–orbit part in its multicollinear form, which we trust less, differed from the projected form's by a median of 21%, and had the other sign for 6."}, "notes": ["With so heavy an element, second variation can be a third off a self-consistent result.", "The anisotropy is for 0 K, and includes the dipolar energy. We haven't tested the orbital moments against measurements.", "The remaining notes are on the crystal's structure and ground state.", "A non-collinear magnetic order, of which none was calculated, may be lower.", "r²SCAN can give a metal moments that are too large, or that the real one lacks, and can choose the wrong order."], "caution": "The crystal's structure or ground state is in some doubt; see the notes after the results.", "values": {"anisotropy_constant_MJ_per_m3": 4.27, "anisotropy_energy_meV_per_magnetic_atom": 0.56, "easy_axis": "[−0.40 −0.81 1]", "hard_axis": "a", "direction_is_clear_of_the_k_point_error": true, "orbital_moments_μB": {"spins along [−0.40 −0.81 1]": {"Nb": -0.004, "W": -0.026, "Mn1": -0.007, "Mn2": 0.041, "Mn3": 0.009}, "spins along [0.50 1 0.24]": {"Nb": 0.004, "W": -0.012, "Mn1": -0.014, "Mn2": 0.02, "Mn3": 0.008}}}, "structure": {"cell": {"a": 4.949, "c": 7.916}, "sites": [["Nb", "2d", "1/3", "2/3", 0.0758], ["W", "2d", "1/3", "2/3", 0.4359], ["Mn", "1a", 0, 0, 0], ["Mn", "1b", 0, 0, 0.5], ["Mn", "6i", 0.1726, 0.8274, 0.7461]], "relaxed_in": "r²SCAN", "starting_structure": "a guess, made by putting other elements into another crystal's structure, and relaxing or resizing it with learned potentials"}, "ground_state": {"method": "r²SCAN", "program": "dft", "energy_above_hull_meV_per_atom": 58, "magnetic_order": "antiferromagnetic"}, "notes_on_the_results": {"notes": ["In the calculated order, spins are opposed in 2/3 of the Mn3–Mn3 pairs at 2.39 Å and in all of the Mn2–Mn3 pairs at 2.45 Å. An element's sites are numbered as they come in the structure. The real crystal's pattern can be another.", "Spin–orbit coupling is added to the collinear state by second variation. In r²SCAN the spin moments within atomic spheres are W ±0.07, Mn1 ±2.87, Mn2 ±2.56, Mn3 ±2.86 μB.", "The easiest direction is [−0.40 −0.81 1]. Spins along [0.50 1 0.24] cost 0.56 meV per magnetic atom more, and along a, the hardest, 0.63. The barrier between the first two is K = 4.27 MJ/m³, to within about 0.17 from the k-points and how they are summed. The order has less symmetry than the crystal, and this is for the domain whose spins are reversed by the shortest step along [110] and kept by that along a.", "In meV per magnetic atom, the energy along [0.50 1 0.24] less that along [−0.40 −0.81 1] is made of +0.53 from spin–orbit coupling in second variation with smearing, +0.05 from removing the smearing and −0.02 from the dipolar fields between the atoms (without a sample's shape). Half the change in each element's spin–orbit energy is Nb +0.06, W +0.28, Mn +0.14. That splits what two elements cause together equally between them, and would add up to the first part if second order were exact.", "Orbital moments are means over a site's atoms, projected on orthogonalised (Löwdin) atomic orbitals, in second variation, and positive where parallel to the atom's spin.", "The dipolar part is summed over the spin density of the run without spin–orbit coupling. It leaves out each atom's field on itself, taking an atom to be all the points that lie nearest to it. With touching spheres as the atoms, it would be −0.01 meV per magnetic atom, in place of −0.02.", "In its projected form, r²SCAN sees the spin density only along the direction that is being tested, so a tilt of the spins away from that direction has no exchange field. Symmetry lets the spins cant when they lie along some of these directions. The projected form leaves out the energy of that canting, which can exceed the whole anisotropy, and reverse its sign.", "The finest k-mesh has 1,024 points. The directions' energies are summed on it by tetrahedra, which have no smearing but converge more slowly with the k-mesh. The density, the spin and orbital moments and the elements' shares have a Gaussian smearing of 0.1 eV. The PAW data and the cutoff, of 528 eV, are the defaults of the DFT code.", "The remaining notes are on the crystal's structure and ground state.", "In its magnetic order, a distortion strains the crystal by up to 0.9% and shifts atoms by up to 0.07 Å, which is averaged out in the structure that is given."]}, "run_times": {"this_property": ["r²SCAN single point (24 atoms, 128 k-points, spin-polarised): 28 s on 16 vCPUs (Intel Xeon).", "NumPy and SciPy, dipolar sum over the spin density: 6 s on 16 vCPUs (Intel Xeon).", "r²SCAN single point with force-theorem magnetic anisotropy, continued from the converged state (24 atoms, 128 k-points, 1,024-point k-mesh for the non-self-consistent bands, spin-polarised): 9.7 min on 16 vCPUs (Intel Xeon).", "Together these used 2.7 vCPU-hours."]}}